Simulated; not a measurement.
{"formula": "SrTaF6", "space_group": "R-3m", "property": "a calculation that gave no result", "of": {"calculation": "magnetocrystalline anisotropy", "settings": {"functional": "r2SCAN", "self-consistent": false}}, "method": {"name": "magnetocrystalline anisotropy, for the crystal as relaxed in r²SCAN", "program": "dft"}, "notes": ["The remaining notes are on the crystal's structure and ground state.", "With spin–orbit coupling a gap in r²SCAN is usually too narrow, so it needn't be nearer the real one than the gap without.", "The magnetic orders were compared without spin–orbit coupling, which is strong on Ta, and can change which is lowest.", "r²SCAN can choose the wrong magnetic order, or give one to a crystal that really has none."], "caution": "The crystal's structure or ground state is in some doubt; see the notes after the results.", "structure": {"cell": {"a": 6.412, "c": 14.195}, "sites": [["Sr", "3a", 0, 0, 0], ["Ta", "3b", 0, 0, 0.5], ["F", "18h", 0.1536, 0.8464, 0.5711]], "relaxed_in": "r²SCAN", "starting_structure": "a guess, made by putting other elements into a known structure and scaling its cell"}, "ground_state": {"method": "r²SCAN", "program": "dft", "energy_above_hull_meV_per_atom": 143, "magnetic_order": "antiferromagnetic", "kind_of_order_is_decided_in_this_method": false}, "notes_on_the_results": {"notes": ["The anisotropy is not settled, since second variation couldn't be solved, and self-consistent runs alone aren't made for an order of so low a symmetry. The finest k-mesh has 30 points, with a smearing of 0.05 eV.", "The remaining notes are on the crystal's structure and ground state.", "The crystal's relaxation began in space group Fm-3m with 8 atoms in the primitive cell, and didn't keep that symmetry.", "The magnetic order is undecided, since the lowest states are too close to rank with confidence.", "The gap depends on the order: in r²SCAN and on the same k-points, another state, with a net moment of 1.0 μB per formula unit, has a gap that is 0.08 eV narrower.", "Without a U, the gap in r²SCAN of a compound with moments on an open d shell can be several times too narrow."]}, "run_times": {"this_calculation": ["r²SCAN single point with force-theorem magnetic anisotropy, stopped by an error (16 atoms, 30 k-points, spin-polarised): 33 s on 16 vCPUs (AMD EPYC).", "r²SCAN single point (16 atoms, 30 k-points, spin-polarised): 37 s on 4 vCPUs (AMD EPYC).", "pymatgen, Ewald sums of magnetic dipoles: 2 s on 4 vCPUs (AMD EPYC).", "Together these used 11 vCPU-minutes."]}}